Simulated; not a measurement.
{"formula": "RbF·2H2O", "space_group": "Pmc2_1", "property": "effective masses", "method": {"name": "r²SCAN+rVV10 without spin–orbit coupling or phonons, as the bare bands' conductivity masses, averaged over each edge's carriers at 300 K", "program": "The DFT code and BoltzTraP2 26.3.1", "known_error": "We have no test on bands as narrow as its holes', whose masses depend strongly on the functional, and whose real carriers often hop as small polarons, while in our tests the electrons' masses of 12 semiconductors were 8% off HSE06's."}, "notes": ["The layers lie in the ac plane.", "A carrier's mass is the harmonic mean over directions.", "The distance to the next band is the least at one k-point, among the states within 0.1 eV of the edge.", "Coordinates of k are in the reciprocal axes of the conventional cell.", "The remaining notes are on the crystal's structure and ground state.", "The gap in r²SCAN+rVV10 is typically 20 to 30% too narrow, by our tests."], "values": {"electron_mass_mₑ": 0.54, "electron_masses_by_direction_mₑ": {"along c": 0.53, "along a": 0.54, "along b": 0.55}, "electron_mass_within_layers_mₑ": 0.54, "electron_density_of_states_mass_mₑ": 0.54, "effective_density_of_conduction_states_at_300_K_per_cm3": 9.8e+18, "conduction_bottom_at": "Γ", "distance_to_the_next_conduction_band_eV": 1.93, "hole_mass_mₑ": 6.7, "hole_masses_by_direction_mₑ": {"along c": 4.2, "along b": 8.6, "along a": 11}, "hole_mass_within_layers_mₑ": 6.0, "hole_density_of_states_mass_mₑ": 6.5, "effective_density_of_valence_states_at_300_K_per_cm3": 4.2e+20, "valence_top_at": "zone-boundary point k = (0.5, 0.5, 0)", "distance_to_the_next_valence_band_eV": 0.09}, "structure": {"cell": {"a": 4.205, "b": 5.366, "c": 8.746}, "sites": [["Rb", "2a", 0, 0.111, 0], ["O", "2a", 0, 0.3164, 0.2979], ["O", "2b", 0.5, 0.2186, 0.6143], ["H", "2b", 0.5, 0.2934, 0.7163], ["H", "2b", 0.5, 0.3595, 0.5434], ["H", "4c", 0.1856, 0.4127, 0.3312], ["F", "2b", 0.5, 0.421, 0.8959]], "relaxed_in": "r²SCAN+rVV10", "starting_structure": "a guess, made by putting other elements into another crystal's structure, and relaxing or resizing it with learned potentials"}, "ground_state": {"method": "r²SCAN+rVV10", "program": "dft", "energy_above_hull_meV_per_atom": 3, "magnetic_order": "none"}, "run_times": {"this_property": ["r²SCAN+rVV10 single point with band energies, 5 runs (16 atoms, 48 k-points): from 8 s (bands at 60 k-points) to 13 s (bands at 320 k-points) on 16 vCPUs (AMD EPYC), summing to 53 s.", "BoltzTraP2, band interpolation and Boltzmann transport (16 atoms, 5 bands, 422 irreducible k-points): 5 s on 4 vCPUs (Intel Xeon).", "Together these used 14 vCPU-minutes."]}}